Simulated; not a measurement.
{"material": "P4/mmm TiAl(101) on R3m MoS₂(0001)", "family": "metals on semiconductors and insulators", "design": {"substrate": "MoS2 R3m", "film": "TiAl", "fit": 1}, "method": "One abrupt interface between two stoichiometric slabs in vacuum, at 0 K, with the film strained to the substrate. Indices are on the axes of each space group's standard setting. Each crystal was relaxed beforehand in r²SCAN+rVV10 in VASP. The learned potential PET-MAD ranked its faces and endings, and with D3 chose the arrangement, and but for magnetic metals and some other magnets set the film's thinning and inner displacements and each slab's far face, which DFT holds as they are. r²SCAN+rVV10 in our DFT code (PAW, 480 eV, dipole correction) relaxed up to 6 Å on each side of the interface, and the same atoms of each slab alone, for up to three pairs of endings. The values are those of the pair with the highest work of separation less the cost of its two cuts, which is the potential's less what the bare slabs gain in DFT. Band edges are those of the unstrained bulk crystals in HSE06, plus any spin–orbit shift from r²SCAN in VASP, lined up by the atoms' potentials in each slab's middle, and followed to the interface along any field there.", "check_against_measurements": {"summary": "The barriers were compared with published measurements on 249 pairs, whatever face was measured and with a pair's two barriers related by its measured gap, and were 0.45 eV off for electrons and 0.53 for holes (root mean square), with the largest misses on wide gaps. Their differences between two substrates under one metal beat predicting none, though for electrons only narrowly without the gaps of over 5 eV, but those between two metals on one substrate didn't: they were 0.44 eV off against 0.38, though 70% of those measured at 0.2 eV or more had the right sign. The works were compared with those of 62 pairs, mostly from liquid drops on ceramics or glass and then raised by 28% (the median by which the solid metals' calculated surface energies exceed their liquids' measured surface tensions), and were 0.76 J/m² too high on average, most of all on nitrides, SiC and diamond, and their differences were worse than predicting none (1.04 against 0.54 J/m²). The dipole is unchecked. Where two metals' barriers were calculated to differ by 0.65 eV or more, the measured difference was typically a third of that, so a ranking of metals is the calculation's, and may not hold in real contacts. The 25 electron barriers that were calculated at 0.6 eV or less, with 1.5 eV or more for holes, were 0.5 eV too low on average. About a fifth of the library was added after this comparison: most of its magnets, ordered alloys and semimetals, every crystal of over 24 atoms, and those with Pr, Nd or a noble gas. Eleven electron barriers with those metals, seven of them Cr's, were then 0.77 eV off, or 0.43 without Cr on BN, which was 2.2 eV too low. Three more were stopped unfinished.", "properties": {"electron barrier": {"bar": "missed, with an error in a change of substrate of 0.63 eV, against a bar of 0.40 and 1.31 for predicting no change", "least_change_taken_as_resolved": "0.65 eV"}, "hole barrier": {"bar": "missed, with an error in a change of substrate of 0.80 eV, against a bar of 0.40 and 1.71 for predicting no change", "least_change_taken_as_resolved": "0.8 eV"}}, "failed": {"a barrier's change between two metals on one substrate": "an error of 0.44 eV, against a bar of 0.40 and 0.38 for predicting no change", "work of separation": "an error in a change of 1.04 J/m², against a bar of 0.45 and 0.54 for predicting no change"}}, "known_limit": "Against measurements of liquid metals on crystals with a gap, this method's works of separation did worse than predicting no change. They are those of ideal, clean faces, and can be many times the measured ones, above all on diamond, SiC and nitrides. Our DFT code often warns that a k-mesh, which is shifted off Γ, lacks the crystal's symmetry. For 107 bulk crystals with that warning, the HSE06 gaps were within 0.1 eV of VASP's. Its effect on the slabs is untested.", "warnings": ["Nothing tests how far the two crystals would react in time, or whether this interface could be grown. Other faces, endings or oxygen contents can give very different values."], "substrate": {"formula": "MoS2", "space_group": "R3m", "lattice_lengths_A": [3.178, 3.178, 18.608], "face": "(0001)", "cells_in_the_ending": 1, "outer_planes_before_relaxing": "S, Mo at 1.6 Å", "on_the_relaxed_bare_face": "each element's outermost atom lies at a depth of 0.0 Å for S and 1.6 Å for Mo", "hse06_gap_eV": 1.41, "r2scan_rvv10_gap_without_spin_orbit_coupling_eV": 1.02, "spin_orbit_coupling_included": true, "bare_ionisation_energy_eV": 5.74, "bare_electron_affinity_eV": 4.33}, "film": {"formula": "TiAl", "space_group": "P4/mmm", "lattice_lengths_A": [2.806, 2.806, 4.061], "face": "(101)", "cells_in_the_ending": 1, "outer_planes_before_relaxing": "TiAl, TiAl at 2.3 Å", "on_the_relaxed_bare_face": "each element's outermost atom lies at a depth of 0.0 Å for Al and 0.1 Å for Ti", "note": "The lattice lengths are the unstrained crystal's, and the bare levels the strained film's.", "bare_work_function_eV": 4.43}, "fit": "2 cells of TiAl(101) on 3 of MoS₂(0001), with [1-1-1] along [10-10], in 26.2 Å² and 56 atoms; the film is strained by −1.9% and −3.5% in the plane and +1.1% along its normal", "values": {"electron_barrier_eV": 0.57, "hole_barrier_eV": 0.84, "work_of_separation_J_per_m2": 1.25, "shortest_distance_across_A": 2.42, "interface_dipole_eV": -0.47}, "standard_errors": {}, "definitions": {"electron_barrier_eV": "The substrate's conduction edge less the Fermi level.", "hole_barrier_eV": "The Fermi level less the substrate's valence edge.", "work_of_separation_J_per_m2": "The energy to part the interface into two relaxed slabs, with the film still strained.", "shortest_distance_across_A": "The shortest distance between an atom of the substrate and one of the film.", "interface_dipole_eV": "How far joining raises the film's levels against the substrate's, from where a common vacuum level puts them."}, "search": ["the learned potential PET-MAD, with D3's dispersion, relaxed 32 placings, and has a work of separation of 1.46 J/m² for this one", "MoS₂ ends, before relaxing and in one cell of its face, in S, Mo at 1.6 Å", "TiAl ends, before relaxing and in one cell of its face, in TiAl, TiAl at 2.3 Å", "TiAl's (101) is (111) on the fcc-like axes that are often used for it"], "other_endings": [], "bonding": "shortest distance across 2.42 Å (Ti–S, the film's atom first); contacts within 1.17 times their covalent radii and 0.7 Å of both atoms' shortest: Ti–S 15.2 per nm² at 2.42–2.55 Å, Al–S 7.6 per nm² at 2.56–2.58 Å", "structure": {"cell_A": [[0.0, 5.504, 0.0], [-4.766, -2.752, 0.0], [0.0, 0.0, 48.0]], "symbols": "S Mo S S Mo S S Mo S S Mo S S Mo S S Mo S S Mo S S Mo S S Mo S S Mo S S Mo S S Mo S Ti Al Ti Al Ti Al Ti Al Ti Al Ti Al Ti Al Ti Al Ti Al Ti Al", "substrate_atoms": 36, "positions_from_the_learned_potential_A": [[-1.59, 0.93, 7.4], [-1.59, 2.76, 8.95], [-1.59, 0.93, 10.51], [-3.18, 0.0, 13.54], [-3.18, 1.83, 15.1], [-3.18, 0.0, 16.65], [-3.18, 1.83, 19.74], [-1.59, 0.92, 21.3], [-3.18, 1.83, 22.85], [-1.6, 0.91, 25.83], [-1.59, 2.76, 27.37], [-1.54, 0.94, 29.02], [-3.18, -1.83, 7.4], [-3.18, 0.01, 8.95], [-3.18, -1.82, 10.51], [-0.0, 0.0, 13.54], [-0.0, 1.83, 15.1], [-4.77, -2.75, 16.65], [-4.77, -0.92, 19.74], [-3.18, -1.83, 21.3], [-4.77, -0.92, 22.85], [-3.18, -1.82, 25.82], [-3.18, 0.0, 27.4], [-3.19, 3.65, 28.97], [-0.0, 3.68, 7.4], [-0.0, 0.01, 8.95], [-0.0, 3.68, 10.51], [-1.59, 2.75, 13.54], [-1.59, 4.59, 15.1], [-1.59, 2.75, 16.65], [-1.59, 4.59, 19.74], [-0.0, 3.67, 21.3], [-1.59, 4.59, 22.85], [-4.76, 0.91, 25.82], [-4.77, 2.74, 27.37], [-0.03, 3.66, 28.98], [-4.01, 1.24, 40.47], [-1.61, -0.15, 40.6], [-0.83, 1.25, 38.16], [-0.83, 4.0, 38.18], [-0.05, 5.39, 35.85], [-0.05, 2.64, 35.85], [-4.03, 1.27, 33.47], [-1.67, -0.11, 33.52], [-0.94, 1.29, 31.3], [-0.9, 4.07, 31.31], [-1.62, 2.62, 40.47], [-4.0, -1.52, 40.6], [-3.22, -0.13, 38.16], [-3.22, 2.63, 38.18], [-2.43, 4.01, 35.85], [-2.43, 1.26, 35.85], [-1.64, 2.64, 33.61], [-4.02, -1.46, 33.5], [-3.26, -0.06, 30.75], [-3.26, 2.71, 31.32]], "relaxed_positions_A": [[-1.59, 0.93, 7.4], [-1.59, 2.76, 8.95], [-1.59, 0.93, 10.51], [-3.18, 0.0, 13.54], [-3.18, 1.83, 15.1], [-3.18, 0.0, 16.65], [-3.18, 1.83, 19.74], [-1.59, 0.92, 21.3], [-3.18, 1.83, 22.85], [-1.61, 0.92, 25.85], [-1.6, 2.76, 27.37], [-1.53, 0.97, 29.06], [-3.18, -1.83, 7.4], [-3.18, 0.01, 8.95], [-3.18, -1.82, 10.51], [0.0, 0.0, 13.54], [0.0, 1.83, 15.1], [-4.77, -2.75, 16.65], [-4.77, -0.92, 19.74], [-3.18, -1.83, 21.3], [-4.77, -0.92, 22.85], [-3.19, -1.79, 25.85], [-3.17, 0.01, 27.43], [-3.21, 3.64, 29.0], [-0.0, 3.68, 7.4], [-0.0, 0.01, 8.95], [-0.0, 3.68, 10.51], [-1.59, 2.75, 13.54], [-1.59, 4.59, 15.1], [-1.59, 2.75, 16.65], [-1.59, 4.59, 19.74], [0.0, 3.67, 21.3], [-1.59, 4.59, 22.85], [-4.74, 0.9, 25.85], [-4.77, 2.75, 27.37], [-0.05, 3.68, 29.0], [-4.04, 1.24, 40.58], [-1.65, -0.15, 40.72], [-0.87, 1.25, 38.28], [-0.87, 4.0, 38.3], [-0.08, 5.39, 35.96], [-0.08, 2.64, 35.97], [-4.06, 1.26, 33.58], [-1.68, -0.12, 33.61], [-0.91, 1.28, 31.38], [-0.91, 4.05, 31.39], [-1.66, 2.62, 40.58], [-4.03, -1.52, 40.72], [-3.25, -0.13, 38.28], [-3.25, 2.62, 38.3], [-2.46, 4.01, 35.96], [-2.46, 1.26, 35.97], [-1.66, 2.62, 33.73], [-4.04, -1.48, 33.6], [-3.24, -0.06, 30.64], [-3.24, 2.68, 31.4]], "largest_force_eV_per_A": 0.055}, "run_times": ["structure search with the learned potential PET-MAD and D3 (56 atoms): 94 s on 16 vCPUs (AMD EPYC).", "r²SCAN+rVV10 potentials and edges of a bulk crystal in our DFT code (3 atoms): 9 s on 16 vCPUs (AMD EPYC).", "HSE06 band edges of a bulk crystal in our DFT code (3 atoms): 17 s on 16 vCPUs (AMD EPYC).", "r²SCAN+rVV10 relaxation of a slab in our DFT code, 3 runs (20 to 56 atoms): 28 to 238 s each on 16 vCPUs (Intel Xeon).", "r²SCAN+rVV10 single point of a slab in our DFT code, 3 runs (20 to 56 atoms): 43 to 200 s each on 16 vCPUs (Intel Xeon)."]}